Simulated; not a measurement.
{"property": "cleavage", "host": "LaAlO3", "plane": [0, 0, 1], "method": "r²SCAN in VASP 6.6.1 (a patched build), with plane waves and PAW.", "no_result": "The electrons didn't converge.", "run_times": ["r²SCAN relaxation of the crystal, in VASP (10 atoms): 244 s on 32 vCPUs (Intel Xeon).", "a search of cuts and their faces on the learned potential PET-MAD (40 atoms): 292 s on 16 vCPUs (Intel Xeon).", "r²SCAN relaxation of a slab, in VASP, 4 runs (40 atoms): 6,222 to 7,314 s each on 32 vCPUs (AMD EPYC).", "r²SCAN trial of moments, in VASP (40 atoms): 10,853 s on 32 vCPUs (AMD EPYC).", "r²SCAN relaxation of a slab, from a shake, in VASP (40 atoms): 4,258 s on 32 vCPUs (AMD EPYC).", "r²SCAN single point of the closed cell, in VASP (40 atoms): 282 s on 32 vCPUs (Intel Xeon).", "a single point, in VASP, with no result: 12,275 s on 32 vCPUs (Intel Xeon).", "a search of faces in a wider cell on the learned potential PET-MAD, 6 runs (80 atoms): 2,928 to 7,095 s each on 16 vCPUs (AMD EPYC, Intel Xeon).", "r²SCAN phonons and stiffness of the unstrained crystal, in VASP (20 atoms): 1,487 s on 32 vCPUs (Intel Xeon)."]}